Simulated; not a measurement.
{"series": "Ordered monolayers: R–COOH → RCOO* + ½ H₂; bare TiC(100); 4.29 molecules per nm²", "what_changes": "the tail", "about": "These values are gathered from the members' own records, and the series may have further members that aren't given here. A pair of members is compared in the methods that have both. The methods disagree on it if two put it in opposite orders, each by more than any stated margin, and it's otherwise too close to tell if one is within that margin. Signs are counted likewise. A percentage is null where the mean size is within the margin. Agreement between methods doesn't show that they're right.", "quantities": [{"quantity": "the energy of the equation, per molecule, in eV", "methods_and_checks": ["Plane-wave PAW DFT in VASP 6.6.1, at 0 K with no vibrations. rev-vdW-DF2 relaxed the structures, and r²SCAN+rVV10, optB88-vdW and BEEF-vdW are single points on those. This slab is thin: with four more planes, two layers' changes of work function moved by 0.10 and 0.06 eV (5 and 19%), and the energy moved by at most 0.05 eV (4%). These calculations missed our marks against measured monolayers, as their changes of work function are off by 69 to 87%, mostly too negative, and their energies are unchecked. A second, harder search of 55 random layers found a packing over 0.1 eV lower for 3 of them, by up to 0.3 eV (16%). It moved their changes of work function, which depend strongly on the packing, by about 0.14 eV (12%) on average, and by up to 1.6 eV."], "members": [{"member": "R = butyl", "rev-vdW-DF2": -1.32, "r²SCAN+rVV10": -1.36, "optB88-vdW": -1.61, "BEEF-vdW": -1.08}, {"member": "R = phenyl", "rev-vdW-DF2": -1.36, "r²SCAN+rVV10": -1.44, "optB88-vdW": -1.65, "BEEF-vdW": -1.08}, {"member": "R = octyl", "rev-vdW-DF2": -1.64, "r²SCAN+rVV10": -1.67, "optB88-vdW": -2.07, "BEEF-vdW": -1.39}, {"member": "R = dodecyl", "rev-vdW-DF2": -1.98, "r²SCAN+rVV10": -2.01, "optB88-vdW": -2.55, "BEEF-vdW": -1.67}, {"member": "R = octadecyl", "rev-vdW-DF2": -2.51, "r²SCAN+rVV10": -2.52, "optB88-vdW": -3.29, "BEEF-vdW": -2.1}], "agreement": {"margin": 0.1, "all methods": {"on_each_member's_sign": {"agree": 5, "disagree": 0}, "on_each_pair's_order": {"agree": 9, "disagree": 0, "too_close_to_tell": 1}}, "r²SCAN+rVV10 against rev-vdW-DF2": {"on_each_member's_sign": {"agree": 5, "disagree": 0}, "on_each_pair's_order": {"agree": 9, "disagree": 0, "too_close_to_tell": 1}, "mean_difference": -0.038, "mean_absolute_difference_as_percent_of_the_mean_size": 2.2, "mean_absolute_difference_in_changes_between_members_as_percent_of_their_mean_size": 5.0}, "optB88-vdW against rev-vdW-DF2": {"on_each_member's_sign": {"agree": 5, "disagree": 0}, "on_each_pair's_order": {"agree": 9, "disagree": 0, "too_close_to_tell": 1}, "mean_difference": -0.472, "mean_absolute_difference_as_percent_of_the_mean_size": 26.8, "mean_absolute_difference_in_changes_between_members_as_percent_of_their_mean_size": 42.0}, "BEEF-vdW against rev-vdW-DF2": {"on_each_member's_sign": {"agree": 5, "disagree": 0}, "on_each_pair's_order": {"agree": 9, "disagree": 0, "too_close_to_tell": 1}, "mean_difference": 0.298, "mean_absolute_difference_as_percent_of_the_mean_size": 16.9, "mean_absolute_difference_in_changes_between_members_as_percent_of_their_mean_size": 13.3}}}, {"quantity": "the change of work function, in eV", "methods_and_checks": ["Plane-wave PAW DFT in VASP 6.6.1, at 0 K with no vibrations. rev-vdW-DF2 relaxed the structures, and r²SCAN+rVV10, optB88-vdW and BEEF-vdW are single points on those. This slab is thin: with four more planes, two layers' changes of work function moved by 0.10 and 0.06 eV (5 and 19%), and the energy moved by at most 0.05 eV (4%). These calculations missed our marks against measured monolayers, as their changes of work function are off by 69 to 87%, mostly too negative, and their energies are unchecked. A second, harder search of 55 random layers found a packing over 0.1 eV lower for 3 of them, by up to 0.3 eV (16%). It moved their changes of work function, which depend strongly on the packing, by about 0.14 eV (12%) on average, and by up to 1.6 eV."], "members": [{"member": "R = butyl", "rev-vdW-DF2": -0.49, "r²SCAN+rVV10": -0.47, "optB88-vdW": -0.46, "BEEF-vdW": -0.34}, {"member": "R = phenyl", "rev-vdW-DF2": -0.79, "r²SCAN+rVV10": -0.78, "optB88-vdW": -0.76, "BEEF-vdW": -0.65}, {"member": "R = octyl", "rev-vdW-DF2": -0.5, "r²SCAN+rVV10": -0.49, "optB88-vdW": -0.47, "BEEF-vdW": -0.34}, {"member": "R = dodecyl", "rev-vdW-DF2": -0.5, "r²SCAN+rVV10": -0.48, "optB88-vdW": -0.47, "BEEF-vdW": -0.34}, {"member": "R = octadecyl", "rev-vdW-DF2": -0.48, "r²SCAN+rVV10": -0.46, "optB88-vdW": -0.44, "BEEF-vdW": -0.32}], "agreement": {"margin": 0.3, "all methods": {"on_each_member's_sign": {"agree": 5, "disagree": 0}, "on_each_pair's_order": {"agree": 1, "disagree": 0, "too_close_to_tell": 9}}, "r²SCAN+rVV10 against rev-vdW-DF2": {"on_each_member's_sign": {"agree": 5, "disagree": 0}, "on_each_pair's_order": {"agree": 1, "disagree": 0, "too_close_to_tell": 9}, "mean_difference": 0.016, "mean_absolute_difference_as_percent_of_the_mean_size": 2.9, "mean_absolute_difference_in_changes_between_members_as_percent_of_their_mean_size": null}, "optB88-vdW against rev-vdW-DF2": {"on_each_member's_sign": {"agree": 5, "disagree": 0}, "on_each_pair's_order": {"agree": 1, "disagree": 0, "too_close_to_tell": 9}, "mean_difference": 0.032, "mean_absolute_difference_as_percent_of_the_mean_size": 5.8, "mean_absolute_difference_in_changes_between_members_as_percent_of_their_mean_size": null}, "BEEF-vdW against rev-vdW-DF2": {"on_each_member's_sign": {"agree": 5, "disagree": 0}, "on_each_pair's_order": {"agree": 1, "disagree": 0, "too_close_to_tell": 9}, "mean_difference": 0.154, "mean_absolute_difference_as_percent_of_the_mean_size": 27.9, "mean_absolute_difference_in_changes_between_members_as_percent_of_their_mean_size": null}}}]}